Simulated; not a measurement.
{"formula": "Cu2CrSe4", "space_group": "I-42m", "property": "quasiparticle band gap", "method": {"name": "G₀W₀ from HSE06 with the DFT code's correction for the incomplete basis, without phonons or spin–orbit coupling, but for the values that name the coupling", "program": "The DFT code, with the basis correction from", "known_error": "In our tests on 40 compounds of Cu, G₀W₀ from HSE06 with the basis correction and the self-energy's diagonal alone missed 27 measured band gaps by 0.2 eV on average (by 5% in the median) and by 0.9 at worst, and was too wide in 20 and too narrow in 7. It lay from 0.15 eV above to 0.96 eV above the 13 measured optical gaps, which excitons can lower, and differed from them by 14% in the median. Spin–orbit coupling was included in 1 of those tests."}, "notes": ["For the gap with spin–orbit coupling, each band edge is moved as the coupling moves it in r²SCAN.", "Coordinates of k are in the reciprocal axes of the conventional cell."], "structure": {"cell": {"a": 5.379, "c": 10.548}, "sites": [["Cu", "4c", 0, 0.5, 0], ["Cr", "2a", 0, 0, 0], ["Se", "8i", 0.2344, 0.2344, 0.132]], "relaxed_in": "r²SCAN+rVV10", "starting_structure": "a guess, made by putting other elements into another crystal's structure, and relaxing or resizing it with learned potentials"}, "values": {"band_gap_eV": 0.74, "gap_type": "indirect", "valence_top_at": "zone-boundary point k = (0.5, 0.5, 0)", "conduction_bottom_at": "zone-boundary point k = (0, 0, 1)", "least_direct_gap_eV": 1.03, "least_direct_gap_at": "zone-boundary point k = (0.5, 0.5, 0)", "numerical_error_eV": 0.26, "quasiparticle_weight_at_valence_top": 0.74, "quasiparticle_weight_at_conduction_bottom": 0.69, "gap_between_the_same_states_in_HSE06_eV": 0.87, "gap_between_the_same_states_with_bare_exchange_eV": null, "band_gap_with_spin_orbit_eV": 0.73, "least_direct_gap_with_spin_orbit_eV": 1.02}, "ground_state": {"method": "r²SCAN+rVV10", "program": "dft", "energy_above_hull_meV_per_atom": 144, "band_gap_eV": 0.22, "magnetic_order": "none"}, "notes_on_the_results": {"notes": ["On 75 k-points, with the screening and the empty bands cut off at 100 eV, G₀W₀'s gap is an unconverged 1.20 eV between the final edge states. Extrapolating the mesh, from 32 and 75 points, changes that by 0.00 eV. The DFT code's own correction for the incomplete basis, taken from two further runs on that finer mesh, one without it and one with it and with the program's own choice of bands and screening cutoff, changes it by −0.46 eV. An edge lies between the mesh's points, where the correction is interpolated. The numerical error is about ±0.26 eV, mostly from the basis. The basis's share of that error isn't measured for this crystal, but is taken as 40% of the correction, and at least 0.25 eV.", "An edge lies at a k-point that only the coarser mesh has, so the gap with bare exchange isn't given.", "The compact d levels of Cr and Cu converge very slowly with the basis in GW, so where they form a band edge, the gap rests on the DFT code's correction for that basis, and may be off by a few tenths of an eV. Its accuracy isn't established for Cr, where the error may be larger.", "Spin–orbit coupling changes r²SCAN's gap by under 0.02 eV.", "As is usual, this G₀W₀ takes only the self-energy's diagonal, and linearises the quasiparticle equation. The weights Z are from the runs without the basis correction.", "The DFT code gives the quasiparticle levels and their correction for the basis, and our own scripts extrapolate them in k-points and interpolate them onto a denser mesh of k-points."]}, "run_times": {"this_property": ["G₀W₀@HSE06 quasiparticle energies with their ground state (7 atoms, 32 k-points, 405 bands, 100 eV screening cutoff): 2.4 min on 4 vCPUs (Intel Xeon).", "G₀W₀@HSE06 quasiparticle energies with their ground state (7 atoms, 75 k-points, 405 bands, 100 eV screening cutoff): 69 s on 16 vCPUs (Intel Xeon).", "r²SCAN+rVV10 single point with band energies (7 atoms, 147 k-points, bands at 11 k-points): 12 s on 4 vCPUs (Intel Xeon).", "G₀W₀@HSE06 quasiparticle energies without the basis correction, with their ground state (7 atoms, 75 k-points, 405 bands, 100 eV screening cutoff): 1.9 min on 4 vCPUs (Intel Xeon).", "G₀W₀@HSE06 quasiparticle energies with the basis correction, with their ground state (7 atoms, 75 k-points, 280 bands, 100 eV screening cutoff): 1.9 min on 4 vCPUs (Intel Xeon).", "r²SCAN single point, 2 runs (7 atoms): 9 s (75 k-points) and 12 s (245 k-points) on 4 vCPUs (AMD EPYC).", "r²SCAN single point with band energies, 2 runs (7 atoms, 147 k-points): 10 s (bands at 7 k-points) and 20 s (bands at 92 k-points) on 4 vCPUs (AMD EPYC).", "r²SCAN+SOC single point with band energies (7 atoms, 5×5×5 k-mesh, with a search for the band edges over many further k-points): 16 s on 16 vCPUs (Intel Xeon).", "Together these used 52 vCPU-minutes."]}}